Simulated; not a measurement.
{"series": "Paramagnetic Tc on a cation's site, where that cation's formal charge and the defect's charge add to +2, with S = 1/2", "what_changes": "the host or the site, and with them perhaps the atom that holds the spin", "about": "These values are gathered from the members' own records, and the series may have further members that aren't given here. A pair of members is compared in the methods that have both. The methods disagree on it if two put it in opposite orders, each by more than any stated margin, and it's otherwise too close to tell if one is within that margin. Signs are counted likewise. A percentage is null where the mean size is within the margin. Agreement between methods doesn't show that they're right.", "quantities": [{"quantity": "the isotropic hyperfine coupling of ⁹⁹Tc, in MHz", "methods_and_checks": ["These are calculated by DFT in VASP, in HSE06, a dielectric-dependent PBE0, r²SCAN and PBEsol, all at HSE06's static structure, with no spin–orbit coupling. Even in the hybrids, a small isotropic part can be off by tens of per cent or more for that reason, as each record's tests on radicals show. Each cell has one k-point. For the same spin density a coupling goes as 1/S. Against measured couplings, HSE06's median error in size was 7% for nuclei other than transition-metal guests' own, which passed our check, and 39% for those, which missed it: d³ and d⁵ ions were too small, and the d⁷ and d⁸ ions of Co, Ni and Cu too large."], "members": [{"member": "Tc_Al(-1) in α-Al₂O₃", "HSE06": -334.0, "DD-PBE0": -375.0, "r²SCAN": -385.0, "PBEsol": -216.0}, {"member": "Tc_Ga(-1) in zinc-blende GaP", "note": "In PBEsol this coupling differs between the one k-point and a mesh by 12% of the larger.", "HSE06": -119.0, "DD-PBE0": -92.3, "r²SCAN": -125.0, "PBEsol": -42.5}, {"member": "Tc_Hf(-2) in monoclinic HfO₂", "HSE06": -367.0, "DD-PBE0": -370.0, "r²SCAN": -429.0, "PBEsol": -239.0}, {"member": "Tc_Mg(0) in rock-salt MgO", "HSE06": -361.0, "DD-PBE0": -408.0, "r²SCAN": -384.0, "PBEsol": -246.0}, {"member": "Tc_Si(-2) in β-Si₃N₄", "HSE06": -235.0, "DD-PBE0": -249.0, "r²SCAN": -260.0, "PBEsol": -143.0}], "agreement": {"margin": 1.0, "all methods": {"on_each_member's_sign": {"agree": 5, "disagree": 0}, "on_each_pair's_order": {"agree": 7, "disagree": 2, "too_close_to_tell": 1}}, "DD-PBE0 against HSE06": {"on_each_member's_sign": {"agree": 5, "disagree": 0}, "on_each_pair's_order": {"agree": 8, "disagree": 2}, "mean_difference": -15.7, "mean_absolute_difference_as_percent_of_the_mean_size": 9.3, "mean_absolute_difference_in_changes_between_members_as_percent_of_their_mean_size": 29.8}, "r²SCAN against HSE06": {"on_each_member's_sign": {"agree": 5, "disagree": 0}, "on_each_pair's_order": {"agree": 9, "disagree": 0, "too_close_to_tell": 1}, "mean_difference": -33.4, "mean_absolute_difference_as_percent_of_the_mean_size": 11.8, "mean_absolute_difference_in_changes_between_members_as_percent_of_their_mean_size": 22.5}, "PBEsol against HSE06": {"on_each_member's_sign": {"agree": 5, "disagree": 0}, "on_each_pair's_order": {"agree": 9, "disagree": 1}, "mean_difference": 106.0, "mean_absolute_difference_as_percent_of_the_mean_size": 37.4, "mean_absolute_difference_in_changes_between_members_as_percent_of_their_mean_size": 20.7}}}, {"quantity": "the net spin in the space that is nearer to the guest than to any other atom, in electrons", "methods_and_checks": ["These are calculated by DFT in VASP, in HSE06, a dielectric-dependent PBE0, r²SCAN and PBEsol, all at HSE06's static structure, with no spin–orbit coupling. Even in the hybrids, a small isotropic part can be off by tens of per cent or more for that reason, as each record's tests on radicals show. Each cell has one k-point. For the same spin density a coupling goes as 1/S. Against measured couplings, HSE06's median error in size was 7% for nuclei other than transition-metal guests' own, which passed our check, and 39% for those, which missed it: d³ and d⁵ ions were too small, and the d⁷ and d⁸ ions of Co, Ni and Cu too large."], "members": [{"member": "Tc_Al(-1) in α-Al₂O₃", "HSE06": 0.823, "DD-PBE0": 0.829, "r²SCAN": 0.816, "PBEsol": 0.788}, {"member": "Tc_Ga(-1) in zinc-blende GaP", "HSE06": 0.557, "DD-PBE0": 0.497, "r²SCAN": 0.499, "PBEsol": 0.419}, {"member": "Tc_Hf(-2) in monoclinic HfO₂", "HSE06": 0.877, "DD-PBE0": 0.875, "r²SCAN": 0.889, "PBEsol": 0.858}, {"member": "Tc_Mg(0) in rock-salt MgO", "HSE06": 0.834, "DD-PBE0": 0.842, "r²SCAN": 0.821, "PBEsol": 0.792}, {"member": "Tc_Si(-2) in β-Si₃N₄", "HSE06": 0.732, "DD-PBE0": 0.733, "r²SCAN": 0.722, "PBEsol": 0.655}], "agreement": {"margin": 0.02, "all methods": {"on_each_member's_sign": {"agree": 5, "disagree": 0}, "on_each_pair's_order": {"agree": 9, "disagree": 0, "too_close_to_tell": 1}}, "DD-PBE0 against HSE06": {"on_each_member's_sign": {"agree": 5, "disagree": 0}, "on_each_pair's_order": {"agree": 9, "disagree": 0, "too_close_to_tell": 1}, "mean_difference": -0.0094, "mean_absolute_difference_as_percent_of_the_mean_size": 2.0, "mean_absolute_difference_in_changes_between_members_as_percent_of_their_mean_size": 19.4}, "r²SCAN against HSE06": {"on_each_member's_sign": {"agree": 5, "disagree": 0}, "on_each_pair's_order": {"agree": 9, "disagree": 0, "too_close_to_tell": 1}, "mean_difference": -0.0152, "mean_absolute_difference_as_percent_of_the_mean_size": 2.6, "mean_absolute_difference_in_changes_between_members_as_percent_of_their_mean_size": 19.7}, "PBEsol against HSE06": {"on_each_member's_sign": {"agree": 5, "disagree": 0}, "on_each_pair's_order": {"agree": 9, "disagree": 0, "too_close_to_tell": 1}, "mean_difference": -0.0622, "mean_absolute_difference_as_percent_of_the_mean_size": 8.1, "mean_absolute_difference_in_changes_between_members_as_percent_of_their_mean_size": 37.7}}}]}